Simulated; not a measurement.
{"title": "Ordered monolayers of R–NH₂ (R = dodecyl) on bare β-Ga₂O₃(010)", "method": "Plane-wave PAW DFT in VASP 6.6.1, at 0 K with no vibrations. rev-vdW-DF2 relaxed the structures, and r²SCAN+rVV10, optB88-vdW and BEEF-vdW are single points on those. The three vdW-DFs use VASP's recommended PAW datasets at 500 eV, and r²SCAN+rVV10 harder ones at 600 eV. The single points have real-space projectors, a dipole correction and on a metal a finer mesh of k-points than the relaxations. Smearing is Gaussian, of 0.15 eV on a metal and otherwise 0.03, and energies are extrapolated to none. At each density, rigid molecules with extended chains were packed from random starts, the learned potential PET-MAD-S with D3 relaxed and varied the best of those, and DFT relaxed the lowest few. The free molecule is the lowest of up to four conformers, with its chain extended. A second search on the potential began from the lowest arrangements of the heads and their protons that it had found with ethyl tails.", "known_errors": "This kind of calculation missed our marks against measured monolayers, each of which was compared at its measured density, or else at the one with the lowest energy per molecule. For 33 layers the change of work function was off by 0.5 to 0.6 eV (69 to 87%, by the functional), mostly too negative, which is about as poor as guessing one value. Only 8 of those were measured from a clean face, and there rev-vdW-DF2 was off by 0.4 eV (56%). The tilts of 22 were off by 23° (109%), mostly too large. The thicknesses of 13 were off by 18%, and the densities of 18 by 19%, both mostly too small. The energies are unchecked. A second, harder search of 55 random layers found a packing over 0.1 eV lower for 3 of them, by up to 0.3 eV (16%). It moved their changes of work function, which depend strongly on the packing, by about 0.14 eV (12%) on average, and by up to 1.6 eV. Finer k-points moved 16 layers' energies by at most 0.02 eV (0.3% on average). The layer is a perfect crystal with at most three molecules in its cell, on a flat face. So small a cell can space the heads unevenly, which overstates a layer's crowding. A real layer has disordered chains, domains and pinholes, and may rebuild the face, as thiolates do on Cu, Ag and Au by binding adatoms. The search started from the stated form of the head, with acidic protons free to move, so another form may be lower. No barrier to forming the layer, or to its falling apart, was calculated. The energies leave out the entropy that a gas loses on binding, and any solvent, so they don't by themselves say which density forms. ", "face": {"name": "bare β-Ga₂O₃(010)", "made": "The slab was cut from the bulk crystal, with 6 planes, of which the lowest 2 are held. Its back is bare and relaxed. It keeps the lattice constants of r²SCAN+rVV10, and was relaxed again in each layer's own cell.", "known_error": "The values are for the face as it was prepared, unless a doubt says otherwise. "}, "molecule": {"formula": "C₁₂H₂₇N", "smiles": "NCCCCCCCCCCCC", "R": "dodecyl"}, "equation": "R–NH₂ → RNH₂*", "notation": "* marks what is on the face, and a negative energy is downhill from the clean face and the gas. A tilt is from the face's normal, and the thickness runs from the clean face's highest atom to each molecule's highest, both other than H, and is averaged over the cell's molecules. The change of work function is that of the vacuum level over the face, against that under the slab. It leaves out band bending.", "layers": [{"molecules_per_nm²": 4.37, "area_per_molecule_Å²": 22.9, "molecules_in_the_cell": 3, "k_points": "2×3", "energy_of_the_equation_per_molecule_eV": {"optB88-vdW": -2.94}, "energy_per_area_in_rev-vdW-DF2_eV_per_nm²": -10.8, "tilt_of_each_tail_degrees": [41, 35, 37], "thickness_Å": 13.5, "gauche_bonds_within_the_cell's_tails": 0, "each_molecule's_bonds_to_the_face_Å": ["N–Ga 2.05", "N–Ga 2.01", "N–Ga 2.04"], "packings_relaxed_with_the_potential": 240, "DFT's_other_packings_above_it_eV_per_molecule": [0.0, 0.05], "notes_on_the_results": {"doubts": ["One of the face's O has moved by 0.9 Å under the layer, and the values include that change of the face."]}}, {"molecules_per_nm²": 2.91, "area_per_molecule_Å²": 34.4, "molecules_in_the_cell": 2, "k_points": "2×3", "energy_of_the_equation_per_molecule_eV": {"r²SCAN+rVV10": -2.73, "optB88-vdW": -3.05}, "energy_per_area_in_rev-vdW-DF2_eV_per_nm²": -7.5, "tilt_of_each_tail_degrees": [59, 58], "thickness_Å": 9.5, "gauche_bonds_within_the_cell's_tails": 0, "each_molecule's_bonds_to_the_face_Å": ["N–Ga 2.03", "N–Ga 2.08"], "packings_relaxed_with_the_potential": 240, "DFT's_other_packings_above_it_eV_per_molecule": [0.04, 0.05], "notes_on_the_results": {"doubts": ["One of the face's O has moved by 0.8 Å under the layer, and the values include that change of the face."]}}, {"molecules_per_nm²": 1.46, "area_per_molecule_Å²": 68.7, "molecules_in_the_cell": 1, "k_points": "2×3", "energy_of_the_equation_per_molecule_eV": {"r²SCAN+rVV10": -3.1, "optB88-vdW": -3.38, "BEEF-vdW": -2.31}, "energy_per_area_in_rev-vdW-DF2_eV_per_nm²": -4.2, "tilt_of_each_tail_degrees": [87], "thickness_Å": 4.2, "gauche_bonds_within_the_cell's_tails": 0, "each_molecule's_bonds_to_the_face_Å": ["N–Ga 2.01"], "packings_relaxed_with_the_potential": 236, "DFT's_other_packings_above_it_eV_per_molecule": [0.05, 0.06]}], "between_the_densities": {"molecules_per_nm²_with_the_lowest_energy_per_molecule": {"rev-vdW-DF2": 1.46, "r²SCAN+rVV10": 1.46, "optB88-vdW": 1.46, "BEEF-vdW": 1.46}, "one_density_is_within_0.05_eV_of_the_lowest_in_every_method": true, "note": "An added molecule's energy is a small difference between two layers, which magnifies their errors several times."}, "structure_of_one_layer": {"molecules_per_nm²": 4.37, "cell_Å": [[2.884, 11.854, 0.0], [-5.797, 0.0, 0.0], [0.0, 0.0, 42.0]], "atoms_Å": ["Ga -2.88 7.38 1.37 held", "Ga -0.05 4.48 1.37 held", "Ga 1.46 10.06 1.40 held", "Ga -4.38 1.80 1.40 held", "O -1.26 7.88 1.00 held", "O -1.66 3.98 1.00 held", "O 1.37 8.22 1.04 held", "O -4.30 3.64 1.04 held", "O -4.34 0.07 1.01 held", "O 1.42 11.79 1.01 held", "Ga -1.46 0.98 2.49 held", "Ga -1.47 10.88 2.49 held", "Ga -2.79 4.06 2.47 held", "Ga -0.13 7.80 2.47 held", "O 0.07 2.01 2.72 held", "O -2.99 9.85 2.72 held", "O -2.98 2.07 2.68 held", "O 0.05 9.79 2.68 held", "O 0.10 5.85 2.57 held", "O -3.03 6.01 2.57 held", "Ga -2.95 6.94 4.22", "Ga -0.04 4.97 4.24", "Ga 1.53 9.94 4.21", "Ga -4.47 1.91 4.31", "O -1.32 7.78 4.12", "O -1.65 4.10 4.11", "O 1.27 7.97 4.15", "O -4.29 3.90 4.20", "O -4.29 -0.01 4.12", "O -1.49 0.00 4.12", "Ga -1.51 1.03 5.66", "Ga -1.46 10.90 5.68", "Ga -2.84 4.01 5.65", "Ga -0.21 7.84 5.70", "O 0.18 1.73 5.87", "O -3.03 9.88 5.68", "O -3.03 2.06 5.64", "O 0.10 9.79 5.71", "O -0.02 5.95 5.81", "O -3.00 5.96 5.77", "Ga -2.93 6.91 7.36", "Ga -0.04 4.93 7.40", "Ga 1.56 9.96 7.16", "Ga -4.71 1.75 7.61", "O -1.50 8.13 7.26", "O -1.59 3.92 7.15", "O 1.23 7.99 7.31", "O -4.37 3.78 7.28", "O -1.47 11.51 7.43", "O -1.68 -0.04 7.19", "Ga -1.73 0.92 8.77", "Ga -1.68 9.84 8.36", "Ga -2.85 3.97 8.57", "Ga 0.26 7.65 8.98", "O -0.16 1.78 9.01", "O -3.42 9.91 8.85", "O -3.19 2.05 8.75", "O -0.44 9.28 9.55", "O -0.28 5.93 8.92", "O -3.17 5.81 8.79", "N -1.58 3.93 10.17", "C -2.00 3.62 11.55", "C -3.48 3.81 11.88", "C -3.70 3.39 13.34", "C -5.14 3.36 13.82", "C -5.28 2.93 15.28", "C -6.72 2.80 15.76", "C -6.82 2.42 17.24", "C -8.26 2.21 17.73", "C -8.33 1.87 19.22", "C -9.74 1.60 19.73", "C -9.79 1.29 21.23", "C -11.20 0.96 21.73", "H -0.86 3.23 9.85", "H -1.14 4.87 10.05", "H -1.73 2.56 11.75", "H -1.40 4.22 12.25", "H -3.77 4.87 11.73", "H -4.10 3.21 11.19", "H -3.26 2.38 13.48", "H -3.11 4.06 14.00", "H -5.60 4.36 13.69", "H -5.73 2.68 13.18", "H -4.74 3.66 15.92", "H -4.75 1.96 15.42", "H -7.25 2.05 15.14", "H -7.26 3.75 15.59", "H -6.24 1.49 17.42", "H -6.34 3.20 17.85", "H -8.73 1.39 17.14", "H -8.85 3.11 17.53", "H -7.69 0.99 19.43", "H -7.88 2.71 19.80", "H -10.18 0.75 19.17", "H -10.39 2.47 19.51", "H -9.11 0.45 21.46", "H -9.39 2.16 21.79", "H -11.61 0.08 21.20", "H -11.21 0.75 22.81", "H -11.89 1.80 21.54", "N -7.96 -0.24 10.36", "C -9.17 0.12 11.15", "C -9.21 -0.62 12.48", "C -10.56 -0.53 13.18", "C -10.51 -1.02 14.63", "C -11.89 -1.14 15.28", "C -11.83 -1.54 16.75", "C -13.22 -1.78 17.36", "C -13.19 -2.10 18.85", "C -14.58 -2.39 19.42", "C -14.60 -2.66 20.92", "C -15.99 -3.00 21.44", "C -16.05 -3.19 22.96", "H -8.09 -1.23 10.02", "H -7.12 -0.23 10.95", "H -9.21 1.20 11.29", "H -10.05 -0.14 10.53", "H -8.97 -1.68 12.31", "H -8.42 -0.21 13.15", "H -10.93 0.52 13.16", "H -11.30 -1.13 12.61", "H -10.01 -2.01 14.66", "H -9.88 -0.34 15.22", "H -12.49 -1.89 14.72", "H -12.44 -0.18 15.17", "H -11.31 -0.74 17.32", "H -11.22 -2.45 16.87", "H -13.85 -0.89 17.19", "H -13.71 -2.61 16.81", "H -12.73 -1.25 19.40", "H -12.53 -2.97 19.03", "H -15.25 -1.54 19.19", "H -15.01 -3.26 18.89", "H -14.21 -1.77 21.46", "H -13.90 -3.48 21.16", "H -16.70 -2.20 21.14", "H -16.35 -3.92 20.94", "H -15.78 -2.26 23.48", "H -17.06 -3.48 23.29", "H -15.34 -3.97 23.29", "N 1.74 7.69 10.39", "C 1.49 7.81 11.84", "C 0.15 7.25 12.30", "C 0.05 7.24 13.83", "C -1.33 6.88 14.37", "C -1.36 6.71 15.89", "C -2.75 6.40 16.43", "C -2.78 6.16 17.94", "C -4.17 5.85 18.49", "C -4.18 5.59 20.00", "C -5.57 5.27 20.55", "C -5.58 5.05 22.07", "C -6.97 4.73 22.61", "H 2.27 6.83 10.09", "H 2.24 8.53 10.02", "H 2.31 7.30 12.39", "H 1.55 8.87 12.12", "H -0.67 7.86 11.86", "H 0.02 6.22 11.90", "H 0.80 6.53 14.23", "H 0.34 8.24 14.22", "H -2.06 7.65 14.06", "H -1.68 5.94 13.89", "H -0.98 7.64 16.36", "H -0.66 5.91 16.18", "H -3.16 5.51 15.91", "H -3.45 7.23 16.18", "H -2.09 5.32 18.19", "H -2.36 7.05 18.46", "H -4.58 4.97 17.97", "H -4.85 6.69 18.25", "H -3.49 4.76 20.23", "H -3.77 6.48 20.52", "H -5.97 4.37 20.05", "H -6.26 6.10 20.30", "H -4.88 4.23 22.32", "H -5.18 5.96 22.57", "H -7.37 3.81 22.15", "H -6.96 4.58 23.70", "H -7.68 5.55 22.39"]}, "run_times": ["rev-vdW-DF2 relaxation of a molecule in VASP, with the learned potential PET-MAD-S choosing the steps, 2 runs (40 atoms): 335 to 375 s each on 32 vCPUs (AMD EPYC).", "single points of a molecule in VASP, in rev-vdW-DF2, optB88-vdW, BEEF-vdW (40 atoms): 439 s on 32 vCPUs (AMD EPYC).", "single points of a molecule in VASP, in r²SCAN+rVV10 (40 atoms): 391 s on 32 vCPUs (AMD EPYC).", "search over packings with the learned potential PET-MAD-S and D3, 12 runs (80 to 180 atoms): 348 to 1,431 s each on 32 vCPUs (AMD EPYC, Intel Xeon).", "rev-vdW-DF2 relaxation in VASP, with the learned potential PET-MAD-S choosing the steps, 13 runs (60 to 180 atoms): 527 to 3,194 s each on 32 vCPUs (AMD EPYC, Intel Xeon).", "single points in VASP, in rev-vdW-DF2, optB88-vdW, BEEF-vdW, 4 runs (60 to 180 atoms): 964 to 1,753 s each on 32 vCPUs (AMD EPYC).", "single points in VASP, in r²SCAN+rVV10, 4 runs (60 to 180 atoms): 4,630 to 5,096 s each on 32 vCPUs (AMD EPYC, Intel Xeon).", "single points in VASP, in rev-vdW-DF2, with spin, 3 runs (100 to 180 atoms): 506 to 1,304 s each on 32 vCPUs (AMD EPYC, Intel Xeon).", "search over packings with the learned potential PET-MAD-S and D3, 6 runs (70 to 100 atoms): 253 to 568 s each on 16 vCPUs (AMD EPYC, Intel Xeon)."]}